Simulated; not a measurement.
{"film": "amorphous In₂O₃", "defect": "one H in an oxygen vacancy", "series": "Single H atoms in oxygen vacancies in amorphous In₂O₃, from site to site", "method": "Plane-wave PAW DFT in our DFT code, at the one k-point (¼, ¼, ¼) and at the film's own fixed lattice. r²SCAN found the structures, with the middle of a smooth cutoff at 330 eV in the searches and then at 540 eV. HSE06, DD-PBE0 and HISS are single points at those structures, at 510 eV. DD-PBE0 has 1/ε∞ = 0.243 of exact exchange, by the film's calculated ε∞, and HISS is a double range-separated hybrid. An even number of electrons was relaxed without spin, and then tested for a lower magnetic state in r²SCAN, but in the hybrids only at saddles with a narrow gap. \"HSE06, relaxed\" is no single point, but has each structure converged again in HSE06. At each charge DFT relaxed starting structures about the site, and for a full shell that stayed there a learned potential proposed more. The lowest form at the site was taken, which needn't be the lowest in the cell. Where hops were searched, it then settled, step by step, into any lower minimum that it reaches with its electrons kept, either over less than 0.2 eV or, if that minimum is no hop away, by a way no higher than its lowest hop. Values are for the settled form unless they say otherwise. Only forms with the H on metal were searched, and a hydroxyl beside trapped electrons may lie lower. Further electrons count as the defect's if a metal within 4.2 Å of the H has a good share of them, so their trap may be a new bond beside it. Some starts at −1 moved metals or an O by 1 to 3 Å to make room for one, and how fast such a form arises is unknown. The learned potential followed up only the first round of those starts, and only where that gave a new or lower form. A hop moves an O or H by over 1.5 Å to another site, or changes what an H is bonded to. It keeps any trapped electrons at every minimum and saddle on its way, and in r²SCAN has a barrier back of at least 0.15 eV. Its barrier is r²SCAN's highest saddle over the start, with no zero-point energy or correction for images. Where it has several, those within 0.1 eV of that one were tested too, and some lower ones, as where its prefactor is large. Its rate adds the waiting time over any of them that lengthens the wait by a quarter or more in some method. An untested one may still be the slowest. A rate is along that one way, and counts no time in any minimum but the start. A hop's end may fall further. A single hop may be undone, so these aren't the activation energies of diffusion. Climbing-image nudged elastic bands (NEBs) ran towards the likeliest neighbouring minima. A saddle was sought at each hump, and any that converged was relaxed down both sides, until saddles, or NEBs with no hump, joined the two ends, or a few rounds had run. The lowest hops found are given, with each sort of end in turn. Rates are from harmonic transition-state theory with quantum modes and no thermal expansion, times Skodje and Truhlar's tunnelling factor for a parabolic barrier. A prefactor is one saddle's rate divided by exp(−barrier/kT), so it includes the zero-point energy, which the barrier leaves out. Every method's rate has r²SCAN's prefactor, in which any other mode within 15 cm⁻¹ of zero counts as 15. The modes are the whole cell's, at the lower cutoff. Structures and charges are r²SCAN's. In, Ga and Zn count as bonded to O within 2.65, 2.35 and 2.5 Å, and to H within 2.45, 2.2 and 2.25. A bond to O is broken or made if it passes that by 0.15 Å on both sides. Coordinates are in Å from the O, the vacant site, the H or the middle of two H.", "film's_making": "The film is modelled by 7 cubic, periodic and stoichiometric cells of 180 atoms, with no surface and no hydrogen of their own. A learned potential cooled each from a melt, at 30 K/ps from 1,900 to 700 K, at no pressure. Most compositions were cooled more slowly, but those like this one then tend to crystallise. 5 more of this film's cells were dropped for beginning to crystallise. r²SCAN relaxed the cells to zero pressure, though a cube keeps a shear stress of about 1 GPa, and aged them: it put a vacancy (neutral, and +2) or a proton at each O, or a hydride beside each metal atom, relaxed, undid that and relaxed again, and kept any form that was over 0.04 eV lower with no O–O or metal–metal bond. A wider search can still find lower ones. A sputtered or ALD film isn't made so, and its structure may differ.", "known_errors": "At 34 sites r²SCAN's search was repeated with twice the effort and another seed. Of their 50 lowest barriers, 37 stayed within 0.05 eV. The rest moved by a median of 24%, and three several-fold, mostly as the defect began in another form. At the full cutoff and with opposite finite differences, 12 hops' r²SCAN prefactors moved by 0.08 of a decade (root mean square; 20%), but the harmonic approximation itself wasn't tested. Converged again in cells eight times as large, in r²SCAN at the lower cutoff, 61 barriers moved by 0.10 eV (root mean square; 12% of their mean), and most where the defect rearranges the film widely. Nine more had saddles whose filled level lay over r²SCAN's conduction edge or within 0.3 eV of it, and at least four of those ionised. Even with their electrons kept at the defect, the nine fell by 25% on average (17% in HSE06 at those structures), and two by over 75%. At the same structures, 31 r²SCAN barriers differed in VASP by 0.05 eV (root mean square; 6%). Against the RPA at the same structures, 36 barriers of defects with H were on average 12% lower in r²SCAN, and 7 to 8% in HSE06 and DD-PBE0, while HISS's scattered by 12%. For 24 of bare vacancies, the root mean square difference was 5% in HSE06 and DD-PBE0, 10% in r²SCAN and 14% in HISS.", "lab_check": "We found no measured barrier or rate that is known to be this defect's, so these values are unchecked. Models of films' anneals and transistors' drift that were built on like calculations have missed their tests against measurements.", "cell": {"atoms": "In72 O108", "side_Å": 13.44, "film's_density_g/cm³": 6.77}, "site": "cell 4, site 148 (In4), an O that was chosen at random, apart from its cell's others", "charges": [{"charge": "+1", "start": {"vacant_O_site_in_the_perfect_film": {"its_metals_(and_how_many_O_each_has)": "In at 2.05 Å (6 O), In at 2.11 Å (6 O), In at 2.20 Å (6 O), In at 2.23 Å (6 O)", "Bader_charge_e": -1.3, "electron's_potential_energy_over_the_mean_at_O_eV": -0.08}, "hydrogen_is": "H on metal", "hydrogen": [{"nearest_O_Å": 2.763, "its_metals": "In at 1.91 Å (5 O), In at 2.06 Å (5 O), In at 2.36 Å (5 O)", "Bader_charge_e": -0.5}]}, "search": "36 relaxations at neighbouring places, 21 NEBs and 25 saddles", "ionising": "It can give electrons to the conduction band, as it becomes a hydroxyl. In r²SCAN the lowest such way found has its top 1.59 eV over the start. That is only an upper bound, and has no rate, since the band lies well over its true edge at this k-point.", "hops": [{"hop": "from H on metal to a hydroxyl", "saddles_on_the_way": 1, "H_moves_Å": [2.65], "film's_change": {"furthest_move": "In by 0.64 Å", "move_over_0.5_Å": "1 In", "bonds_broken": "1 In–O"}, "saddle": {"its_unstable_mode_moves_most": "H", "hydrogen": [{"nearest_O_Å": 1.544, "its_metals": "In at 2.04 Å (5 O), In at 2.07 Å (4 O)", "Bader_charge_e": -0.11}], "atoms_within_3.5_Å_of_the_moving_H_xyz": "H 0.00 0.00 0.00; O 1.16 -0.38 0.94; In -0.13 -0.92 -1.81; In -1.68 1.10 0.52; O 1.97 -0.24 -1.65; O -0.07 2.35 1.33; O -1.47 0.00 2.26; O -0.16 -2.68 -0.57; In 0.59 0.75 2.66; In 0.95 -2.47 1.11; In 3.24 -0.31 0.32; O 0.77 2.66 -1.75; In -1.12 2.17 -2.42", "imaginary_wavenumber_cm⁻¹": 1228}, "end": {"hydrogen_is": "a hydroxyl", "hydrogen": [{"nearest_O_Å": 0.987, "next_O_Å": 1.78, "between_those_O_Å": 2.61, "nearest_O's_metals": "In at 2.19 Å (4 O), In at 2.21 Å (6 O), In at 2.22 Å (4 O)", "Bader_charge_e": 0.6}], "trapped_electrons": {"of_the_highest_filled_level": "In with 4 O has 17% (and gains 0.61 e), In with 5 O has 14% (and gains 0.47 e)", "closest_of_those_metals": "In–In at 3.13 Å, against 3.92 in the perfect film"}}, "end_over_the_start_eV": {"r²SCAN": -0.21, "HSE06": -0.25, "DD-PBE0": -0.25, "HISS": -0.02, "HSE06, relaxed": -0.25}, "barrier_eV": {"r²SCAN": 1.19, "HSE06": 1.29, "DD-PBE0": 1.29, "HISS": 1.55, "HSE06, relaxed": 1.29}, "barrier's_range_across_methods": {"eV": 0.36, "percent_of_their_mean": 27}, "zero-point_change_eV": -0.06, "rates": {"100 °C": {"prefactor_THz": 140.0, "log10_of_the_rate_per_second": {"r²SCAN": -2.0, "HSE06": -3.2, "DD-PBE0": -3.2, "HISS": -6.8, "HSE06, relaxed": -3.3}, "range_in_decades": 4.8, "H's_rate_over_D's": 3.1}, "250 °C": {"prefactor_THz": 55.0, "log10_of_the_rate_per_second": {"r²SCAN": 2.2, "HSE06": 1.3, "DD-PBE0": 1.4, "HISS": -1.2, "HSE06, relaxed": 1.3}, "range_in_decades": 3.5, "H's_rate_over_D's": 2.0}, "400 °C": {"prefactor_THz": 39.0, "log10_of_the_rate_per_second": {"r²SCAN": 4.7, "HSE06": 4.0, "DD-PBE0": 4.0, "HISS": 2.0, "HSE06, relaxed": 3.9}, "range_in_decades": 2.7, "H's_rate_over_D's": 1.7}}}, {"hop": "from H on metal to a hydroxyl", "saddles_on_the_way": 1, "H_moves_Å": [2.43], "film's_change": {"furthest_move": "In by 0.63 Å", "move_over_0.5_Å": "1 In", "bonds_broken": "1 In–O"}, "saddle": {"its_unstable_mode_moves_most": "H", "hydrogen": [{"nearest_O_Å": 1.512, "its_metals": "In at 2.14 Å (4 O), In at 2.14 Å (5 O), In at 2.23 Å (5 O)", "Bader_charge_e": -0.11}], "atoms_within_3.5_Å_of_the_moving_H_xyz": "H 0.00 0.00 0.00; O 0.72 1.20 -0.56; In -1.61 -0.01 1.41; In -0.07 -1.96 -0.86; In -1.17 1.10 -1.54; O 2.03 -1.38 -0.70; O -0.05 1.24 2.28; O -2.08 1.76 0.20; O -0.45 -0.63 -2.63; O 1.40 -1.49 1.99; In 0.52 2.79 0.91; In 2.65 0.50 -1.36", "imaginary_wavenumber_cm⁻¹": 1303}, "end": {"hydrogen_is": "a hydroxyl", "hydrogen": [{"nearest_O_Å": 0.976, "next_O_Å": 2.29, "between_those_O_Å": 2.83, "nearest_O's_metals": "In at 2.23 Å (5 O), In at 2.25 Å (5 O), In at 2.33 Å (5 O)", "Bader_charge_e": 0.57}], "trapped_electrons": {"of_the_highest_filled_level": "In with 4 O has 16% (and gains 0.60 e), In with 5 O has 14% (and gains 0.48 e)", "closest_of_those_metals": "In–In at 3.12 Å, against 3.92 in the perfect film"}}, "end_over_the_start_eV": {"r²SCAN": 0.02, "HSE06": -0.1, "DD-PBE0": -0.09, "HISS": 0.08, "HSE06, relaxed": -0.11}, "barrier_eV": {"r²SCAN": 1.43, "HSE06": 1.47, "DD-PBE0": 1.47, "HISS": 1.74, "HSE06, relaxed": 1.48}, "barrier's_range_across_methods": {"eV": 0.31, "percent_of_their_mean": 20}, "zero-point_change_eV": -0.05, "rates": {"100 °C": {"prefactor_THz": 160.0, "log10_of_the_rate_per_second": {"r²SCAN": -5.1, "HSE06": -5.7, "DD-PBE0": -5.7, "HISS": -9.3, "HSE06, relaxed": -5.7}, "range_in_decades": 4.2, "H's_rate_over_D's": 3.6}, "250 °C": {"prefactor_THz": 57.0, "log10_of_the_rate_per_second": {"r²SCAN": 0.0, "HSE06": -0.4, "DD-PBE0": -0.4, "HISS": -3.0, "HSE06, relaxed": -0.5}, "range_in_decades": 3.0, "H's_rate_over_D's": 2.0}, "400 °C": {"prefactor_THz": 40.0, "log10_of_the_rate_per_second": {"r²SCAN": 2.9, "HSE06": 2.6, "DD-PBE0": 2.6, "HISS": 0.6, "HSE06, relaxed": 2.5}, "range_in_decades": 2.3, "H's_rate_over_D's": 1.7}}}, {"hop": "H moves among the metals", "saddles_on_the_way": 1, "H_moves_Å": [3.58], "film's_change": {"furthest_move": "In by 0.67 Å", "move_over_0.5_Å": "1 In and 1 O", "bonds_broken": "1 In–O"}, "saddle": {"its_unstable_mode_moves_most": "H", "hydrogen": [{"nearest_O_Å": 2.437, "its_metals": "In at 1.94 Å (6 O)", "Bader_charge_e": -0.43}], "atoms_within_3.5_Å_of_the_moving_H_xyz": "H 0.00 0.00 0.00; In -0.49 -1.67 -0.85; O 1.73 -1.27 -1.15; O -2.26 -0.21 -0.97; O 0.12 1.69 1.98; In 2.47 -0.80 0.71; In 1.54 0.54 -2.24; O -0.30 -0.48 -2.82; O 1.60 -1.02 2.50; O 2.82 1.22 0.64; In -0.37 3.09 0.60; In -1.34 0.53 2.90; O -0.36 -3.14 0.69; In -1.96 0.95 -2.64; O -2.30 2.56 -0.08", "imaginary_wavenumber_cm⁻¹": 398}, "end": {"hydrogen_is": "H on metal", "hydrogen": [{"nearest_O_Å": 2.509, "its_metals": "In at 1.86 Å (4 O), In at 1.98 Å (6 O)", "Bader_charge_e": -0.44}]}, "end_over_the_start_eV": {"r²SCAN": 1.58, "HSE06": 1.57, "DD-PBE0": 1.58, "HISS": 1.62, "HSE06, relaxed": 1.54}, "barrier_eV": {"r²SCAN": 2.18, "HSE06": 2.24, "DD-PBE0": 2.24, "HISS": 2.42, "HSE06, relaxed": 2.21}, "barrier's_range_across_methods": {"eV": 0.24, "percent_of_their_mean": 10}, "zero-point_change_eV": -0.04, "rates": {"100 °C": {"prefactor_THz": 30.0, "log10_of_the_rate_per_second": {"r²SCAN": -16.0, "HSE06": -16.8, "DD-PBE0": -16.8, "HISS": -19.2, "HSE06, relaxed": -16.4}, "range_in_decades": 3.2, "H's_rate_over_D's": 1.7}, "250 °C": {"prefactor_THz": 24.0, "log10_of_the_rate_per_second": {"r²SCAN": -7.7, "HSE06": -8.2, "DD-PBE0": -8.2, "HISS": -9.9, "HSE06, relaxed": -7.9}, "range_in_decades": 2.3, "H's_rate_over_D's": 1.5}, "400 °C": {"prefactor_THz": 21.0, "log10_of_the_rate_per_second": {"r²SCAN": -3.0, "HSE06": -3.5, "DD-PBE0": -3.4, "HISS": -4.8, "HSE06, relaxed": -3.2}, "range_in_decades": 1.8, "H's_rate_over_D's": 1.4}}}]}], "note_on_the_runs": "A run of rough relaxations has up to four, with the time of all and the steps of the longest.", "run_times": ["rough r²SCAN relaxations of a search, in our DFT code, 9 runs (180 atoms): 392 to 579 s each on 8 vCPUs (AMD EPYC, Intel Xeon).", "rough r²SCAN bands, with their saddles and descents, in our DFT code, 21 runs (180 atoms): 219 to 3,296 s each on 8 vCPUs (AMD EPYC, Intel Xeon).", "r²SCAN saddle search and single point, in our DFT code, 4 runs (180 atoms): 385 to 493 s each on 8 vCPUs (AMD EPYC, Intel Xeon).", "single points in HSE06, DD-PBE0, HISS, with the search for lower states, in our DFT code, 6 runs (180 atoms): 39 to 56 s each on one H200.", "HSE06 saddle search and single point, in our DFT code, 3 runs (180 atoms): 36 to 50 s each on one H200.", "r²SCAN relaxation and single point, in our DFT code, 3 runs (180 atoms): 313 to 361 s each on 8 vCPUs (AMD EPYC).", "HSE06 relaxation and single point, in our DFT code, 3 runs (180 atoms): 23 to 29 s each on one H200.", "the whole cell's rough r²SCAN force constants, by finite differences, in our DFT code, 4 runs (180 atoms): 239 to 249 s each on one H200."]}